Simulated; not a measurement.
{"film": "amorphous In–Al–Zn oxide (In:Al:Zn = 3:1:2)", "defect": "an oxygen vacancy", "series": "Oxygen vacancies in amorphous In–Al–Zn oxide (In:Al:Zn = 3:1:2), from site to site", "method": "Plane-wave PAW DFT in our DFT code, at the one k-point (¼, ¼, ¼) and at the film's own fixed lattice. r²SCAN found the structures, with the middle of a smooth cutoff at 330 eV in the searches and then at 540 eV. HSE06, DD-PBE0 and HISS are single points at those structures, at 510 eV. DD-PBE0 has 1/ε∞ = 0.274 of exact exchange, by the film's calculated ε∞, and HISS is a double range-separated hybrid. An even number of electrons was relaxed without spin, and then tested for a lower magnetic state in r²SCAN, but in the hybrids only at saddles with a narrow gap. \"HSE06, relaxed\" is no single point, but has each structure converged again in HSE06. At each charge DFT relaxed starting structures about the site, and for a full shell that stayed there a learned potential proposed more. The lowest form at the site was taken, which needn't be the lowest in the cell. Where hops were searched, it then settled, step by step, into any lower minimum that it reaches with its electrons kept, either over less than 0.2 eV or, if that minimum is no hop away, by a way no higher than its lowest hop. Values are for the settled form unless they say otherwise. A vacancy lies at that O site of the perfect film which is left over when all O are matched to those by the least movement, so it can move while trapped electrons stay on some of the same metals. An ionised one often settles at another site, and its main level then includes that move. Annealing, which wasn't done, would let an ionised one find lower sites and the glass close up further about it, and so raise its levels. Where no other start held two electrons, some moved metals or an O by 1 to 3 Å to make room for them, and how fast such a form arises is unknown. A hop moves an O or H by over 1.5 Å to another site, or changes what an H is bonded to. It keeps any trapped electrons at every minimum and saddle on its way, and in r²SCAN has a barrier back of at least 0.15 eV. Its barrier is r²SCAN's highest saddle over the start, with no zero-point energy or correction for images. Where it has several, those within 0.1 eV of that one were tested too, and some lower ones, as where its prefactor is large. Its rate adds the waiting time over any of them that lengthens the wait by a quarter or more in some method. An untested one may still be the slowest. A rate is along that one way, and counts no time in any minimum but the start. A hop's end may fall further. A single hop may be undone, so these aren't the activation energies of diffusion. Climbing-image nudged elastic bands (NEBs) ran towards the likeliest neighbouring minima. A saddle was sought at each hump, and any that converged was relaxed down both sides, until saddles, or NEBs with no hump, joined the two ends, or a few rounds had run. The lowest hops found are given, with each sort of end in turn. Rates are from harmonic transition-state theory with quantum modes and no thermal expansion, times Skodje and Truhlar's tunnelling factor for a parabolic barrier. A prefactor is one saddle's rate divided by exp(−barrier/kT), so it includes the zero-point energy, which the barrier leaves out. Every method's rate has r²SCAN's prefactor, in which any other mode within 15 cm⁻¹ of zero counts as 15. The modes are the whole cell's, at the lower cutoff. Structures and charges are r²SCAN's. A metal counts as bonded to O and to H within 2.65 and 2.45 Å for In, 2.35 and 2.2 Å for Al and 2.5 and 2.25 Å for Zn. A bond to O is broken or made if it passes that by 0.15 Å on both sides. Coordinates are in Å from the O, the vacant site, the H or the middle of two H.", "film's_making": "The film is modelled by 6 cubic and periodic cells of 154 atoms, with no surface and no hydrogen of their own. They're fully oxidised (In at +3, Al at +3, Zn at +2), so no cation dopes them, and they have no carriers. A learned potential cooled each from a melt, at 30 K/ps from 1,900 to 700 K, at no pressure. Its cations began mixed at random, and cells so small can't show whether they would separate. r²SCAN relaxed the cells to zero pressure, though a cube keeps a shear stress, mostly of 1 to 2 GPa, and aged them: it put a vacancy (neutral, and +2) or a proton at each O, or a hydride beside each metal atom, relaxed, undid that and relaxed again, and kept forms that were over 0.04 eV lower with no O–O or metal–metal bond. A wider search can still find lower ones. A sputtered or ALD film isn't made so, and its structure may differ.", "known_errors": "A random sample of defects was repeated, across some tens of amorphous oxides of In or Sn with various other cations. At the same structures, 55 r²SCAN barriers differed in VASP by 0.04 eV (root mean square; 5% of their mean). Against the RPA at the same structures, 227 barriers differed by 14% of their mean in r²SCAN, 8% in HSE06, 7% in DD-PBE0 and 18% in HISS (root mean squares). On average r²SCAN's were 7% lower, and HISS's 7% higher. The following tests are of the same methods in amorphous In–Ga–Zn oxides, and not in this film. At 34 sites r²SCAN's search was repeated with twice the effort and another seed. Of their 50 lowest barriers, 37 stayed within 0.05 eV. The rest moved by a median of 24%, and three several-fold, mostly as the defect began in another form. At the full cutoff and with opposite finite differences, 12 hops' r²SCAN prefactors moved by 0.08 of a decade (root mean square; 20%), but the harmonic approximation itself wasn't tested. Converged again in cells eight times as large, in r²SCAN at the lower cutoff, 61 barriers moved by 0.10 eV (root mean square; 12% of their mean), and most where the defect rearranges the film widely. Nine more had saddles whose filled level lay over r²SCAN's conduction edge or within 0.3 eV of it, and at least four of those ionised. Even with their electrons kept at the defect, the nine fell by 25% on average (17% in HSE06 at those structures), and two by over 75%. ", "lab_check": "Nothing that this method gives for defects in this film has been checked against measurements. Against six measured amorphous oxides with Sn or Mg, HSE06's gaps were on average 31% too narrow, and HISS's and DD-PBE0's 12 and 15% off (root mean squares). What follows is of the same method in oxides of In, Ga and Zn alone. We found no measured barrier or rate that is known to be this defect's, so these values are unchecked. Models of films' anneals and transistors' drift that were built on like calculations have missed their tests against measurements.", "cell": {"atoms": "In33 Al11 Zn22 O88", "side_Å": 12.54, "film's_density_g/cm³": 5.88}, "site": "cell 2, site 70 (InAlZn), an O that was chosen at random, apart from its cell's others", "charges": [{"charge": "+2", "start": {"vacant_O_site_in_the_perfect_film": {"its_metals_(and_how_many_O_each_has)": "Al at 1.75 Å (4 O), Zn at 1.92 Å (4 O), In at 2.10 Å (6 O)", "Bader_charge_e": -1.48, "electron's_potential_energy_over_the_mean_at_O_eV": 0.17}}, "search": "12 relaxations at neighbouring places, 25 NEBs and 29 saddles", "hops": [{"hop": "the vacancy moves", "saddles_on_the_way": 2, "at_the_highest": "a rearrangement on the way", "film's_change": {"furthest_move": "O by 2.82 Å", "move_over_0.5_Å": "3 O, 1 Al and 1 In", "bonds_broken": "2 In–O and 1 Al–O", "bonds_made": "1 In–O, 1 Al–O and 4 Zn–O"}, "saddle": {"its_unstable_mode_moves_most": "O", "moving_O's_metals": "Zn at 2.13 Å (4 O), In at 2.17 Å (6 O), In at 2.19 Å (5 O)", "atoms_within_3.5_Å_of_the_moving_O_xyz": "O 0.00 0.00 0.00; Zn 2.00 -0.64 -0.33; In -0.92 -1.96 -0.19; In -1.25 1.76 0.36; Zn 1.02 -0.04 2.35; O 1.20 -2.50 -0.31; Al -0.86 -0.41 -2.69; O -2.90 -1.23 -0.06; O -0.67 -2.06 -2.38; O 2.68 -0.77 1.62; O 0.51 0.42 -3.17; O -1.11 2.60 -1.63; O 0.35 3.01 1.28; O -0.61 -0.77 3.14; Zn 1.41 3.11 -0.37; O -1.84 1.80 2.35", "imaginary_wavenumber_cm⁻¹": 158}, "end": {"metals_about_the_emptied_site": "In3"}, "end_over_the_start_eV": {"r²SCAN": -1.41, "HSE06": -1.33, "DD-PBE0": -1.34, "HISS": -1.34, "HSE06, relaxed": -1.35}, "barrier_eV": {"r²SCAN": 0.72, "HSE06": 0.79, "DD-PBE0": 0.8, "HISS": 0.87, "HSE06, relaxed": 0.79}, "barrier's_range_across_methods": {"eV": 0.15, "percent_of_their_mean": 18}, "zero-point_change_eV": -0.05, "other_saddles_that_slow_it": [{"over_r²SCAN's_highest_eV": {"r²SCAN": -0.1, "HSE06": -0.03, "DD-PBE0": -0.03, "HISS": 0.01}, "imaginary_wavenumber_cm⁻¹": 68, "zero-point_change_eV": -0.07, "prefactor_THz": {"100 °C": 42.0, "250 °C": 34.0, "400 °C": 31.0}}], "rates": {"100 °C": {"prefactor_THz": 66.0, "log10_of_the_rate_per_second": {"r²SCAN": 4.0, "HSE06": 2.9, "DD-PBE0": 2.8, "HISS": 1.5, "HSE06, relaxed": 2.9}, "range_in_decades": 2.5}, "250 °C": {"prefactor_THz": 59.0, "log10_of_the_rate_per_second": {"r²SCAN": 6.7, "HSE06": 5.9, "DD-PBE0": 5.8, "HISS": 4.9, "HSE06, relaxed": 5.9}, "range_in_decades": 1.9}, "400 °C": {"prefactor_THz": 56.0, "log10_of_the_rate_per_second": {"r²SCAN": 8.2, "HSE06": 7.5, "DD-PBE0": 7.4, "HISS": 6.7, "HSE06, relaxed": 7.5}, "range_in_decades": 1.5}}, "notes": ["Its rates count the other saddle given too, while the barrier and the prefactor beside them are those of r²SCAN's highest alone. A height over it is from single points at both saddles, as the search left them, with spin tested only at a narrow gap. Relaxed HSE06 takes HSE06's."]}, {"hop": "the vacancy moves", "saddles_on_the_way": 2, "film's_change": {"furthest_move": "Al by 1.72 Å", "move_over_0.5_Å": "2 Al, 5 O and 2 Zn", "bonds_broken": "1 Al–O and 2 Zn–O", "bonds_made": "1 In–O, 1 Al–O and 5 Zn–O"}, "saddle": {"its_unstable_mode_moves_most": "O", "moving_O's_metals": "Al at 1.80 Å (4 O), Zn at 1.99 Å (4 O), Zn at 2.08 Å (4 O)", "atoms_within_3.5_Å_of_the_moving_O_xyz": "O 0.00 0.00 0.00; Al -0.77 -0.51 -1.54; Zn -0.01 -1.91 0.54; Zn -1.15 1.36 1.07; O 0.57 1.15 2.23; Al 1.93 0.26 1.74; O -0.95 -2.23 -1.19; O 0.56 -0.55 -2.68; O -2.30 0.22 -1.94; O -1.13 2.88 -0.33; O -0.37 -2.02 2.40; In 0.83 3.00 -1.14; Zn -0.33 -0.33 3.35; In 2.64 -0.31 -2.15; O 2.14 1.76 -2.01", "imaginary_wavenumber_cm⁻¹": 103}, "end": {"metals_about_the_emptied_site": "In2AlZn"}, "end_over_the_start_eV": {"r²SCAN": -0.2, "HSE06": -0.15, "DD-PBE0": -0.16, "HISS": -0.18, "HSE06, relaxed": -0.14}, "barrier_eV": {"r²SCAN": 0.82, "HSE06": 0.91, "DD-PBE0": 0.91, "HISS": 0.97, "HSE06, relaxed": 0.91}, "barrier's_range_across_methods": {"eV": 0.15, "percent_of_their_mean": 16}, "zero-point_change_eV": -0.04, "other_saddles_that_slow_it": [{"over_r²SCAN's_highest_eV": {"r²SCAN": -0.09, "HSE06": -0.11, "DD-PBE0": -0.11, "HISS": -0.09}, "imaginary_wavenumber_cm⁻¹": 158, "zero-point_change_eV": -0.05, "prefactor_THz": {"100 °C": 66.0, "250 °C": 59.0, "400 °C": 56.0}}], "rates": {"100 °C": {"prefactor_THz": 100.0, "log10_of_the_rate_per_second": {"r²SCAN": 2.9, "HSE06": 1.8, "DD-PBE0": 1.7, "HISS": 0.9, "HSE06, relaxed": 1.7}, "range_in_decades": 2.0}, "250 °C": {"prefactor_THz": 92.0, "log10_of_the_rate_per_second": {"r²SCAN": 6.0, "HSE06": 5.2, "DD-PBE0": 5.1, "HISS": 4.6, "HSE06, relaxed": 5.1}, "range_in_decades": 1.4}, "400 °C": {"prefactor_THz": 89.0, "log10_of_the_rate_per_second": {"r²SCAN": 7.7, "HSE06": 7.1, "DD-PBE0": 7.0, "HISS": 6.6, "HSE06, relaxed": 7.0}, "range_in_decades": 1.1}}, "notes": ["Its rates count the other saddle given too, while the barrier and the prefactor beside them are those of r²SCAN's highest alone. A height over it is from single points at both saddles, as the search left them, with spin tested only at a narrow gap. Relaxed HSE06 takes HSE06's."]}, {"hop": "the vacancy moves", "saddles_on_the_way": 2, "film's_change": {"furthest_move": "O by 3.14 Å", "move_over_0.5_Å": "14 O, 2 In, 2 Zn and 1 Al", "bonds_broken": "4 In–O, 1 Al–O and 5 Zn–O", "bonds_made": "4 In–O, 1 Al–O and 10 Zn–O"}, "saddle": {"its_unstable_mode_moves_most": "O", "moving_O's_metals": "In at 2.08 Å (5 O), In at 2.19 Å (5 O), In at 2.31 Å (5 O)", "atoms_within_3.5_Å_of_the_moving_O_xyz": "O 0.00 0.00 0.00; In -1.39 1.53 -0.22; In 0.45 -1.70 -1.30; In 1.84 1.02 -0.95; Al 0.05 -0.88 2.26; O 2.31 -1.08 -0.59; O -0.52 2.56 1.41; O 1.52 -0.08 2.57; O -1.45 -0.15 2.68; O -1.62 -1.81 -1.95; O -2.83 -1.32 0.59; O 2.82 1.50 0.80; O -2.45 1.02 -2.14; In 3.08 -0.76 1.36; In 1.27 1.98 2.54", "imaginary_wavenumber_cm⁻¹": 143}, "end": {"metals_about_the_emptied_site": "In4"}, "end_over_the_start_eV": {"r²SCAN": -0.77, "HSE06": -0.65, "DD-PBE0": -0.64, "HISS": -0.51, "HSE06, relaxed": -0.63}, "barrier_eV": {"r²SCAN": 1.01, "HSE06": 1.27, "DD-PBE0": 1.33, "HISS": 1.65, "HSE06, relaxed": 1.28}, "barrier's_range_across_methods": {"eV": 0.63, "percent_of_their_mean": 48}, "zero-point_change_eV": -0.13, "rates": {"100 °C": {"prefactor_THz": 540.0, "log10_of_the_rate_per_second": {"r²SCAN": 1.0, "HSE06": -2.4, "DD-PBE0": -3.2, "HISS": -7.5, "HSE06, relaxed": -2.6}, "range_in_decades": 8.5}, "250 °C": {"prefactor_THz": 310.0, "log10_of_the_rate_per_second": {"r²SCAN": 4.7, "HSE06": 2.3, "DD-PBE0": 1.7, "HISS": -1.4, "HSE06, relaxed": 2.1}, "range_in_decades": 6.1}, "400 °C": {"prefactor_THz": 250.0, "log10_of_the_rate_per_second": {"r²SCAN": 6.8, "HSE06": 4.9, "DD-PBE0": 4.4, "HISS": 2.1, "HSE06, relaxed": 4.8}, "range_in_decades": 4.7}}}]}, {"charge": "0", "start": {"vacant_O_site_in_the_perfect_film": {"its_metals_(and_how_many_O_each_has)": "Al at 1.75 Å (4 O), Zn at 1.92 Å (4 O), In at 2.10 Å (6 O)", "Bader_charge_e": -1.48, "electron's_potential_energy_over_the_mean_at_O_eV": 0.17}, "trapped_electrons": {"of_the_highest_filled_level": "In with 4 O has 25% (and gains 0.83 e), Zn with 3 O has 19% (and gains 0.35 e)", "closest_of_those_metals": "In–Zn at 2.59 Å, against 3.48 in the perfect film"}}, "search": "13 relaxations at neighbouring places, 16 NEBs and 18 saddles", "ionising": "It can give electrons to the conduction band. In r²SCAN the lowest such way found has its top 0.93 eV over the start. That is only an upper bound, and has no rate, since the band lies well over its true edge at this k-point. That way is lower than any hop that was found at this charge, so in r²SCAN it would probably ionise first.", "hops": [{"hop": "the vacancy moves", "saddles_on_the_way": 2, "film's_change": {"furthest_move": "O by 3.11 Å", "move_over_0.5_Å": "6 O, 1 Al, 2 In and 1 Zn", "bonds_broken": "8 In–O, 1 Al–O and 2 Zn–O", "bonds_made": "3 In–O, 1 Al–O and 6 Zn–O"}, "saddle": {"its_unstable_mode_moves_most": "O", "moving_O's_metals": "Al at 1.89 Å (4 O), In at 2.13 Å (6 O), In at 2.17 Å (5 O)", "atoms_within_3.5_Å_of_the_moving_O_xyz": "O 0.00 0.00 0.00; Al 0.12 -0.67 1.77; In -1.40 1.58 -0.28; In 0.52 -1.58 -1.39; O 2.39 -0.72 -0.99; O -1.39 0.04 2.33; O 1.59 0.12 2.31; In 2.07 1.32 -1.44; O -2.98 -0.45 -0.11; O -0.48 2.73 1.27; O -1.46 -1.69 -2.35; In 3.06 -0.52 0.99; O -2.19 1.14 -2.28; Zn -1.67 -2.88 0.69; O 2.88 1.77 0.45; In 1.47 2.18 2.22", "imaginary_wavenumber_cm⁻¹": 130}, "end": {"trapped_electrons": {"of_the_highest_filled_level": "In with 4 O has 22% (and gains 0.70 e), In with 4 O has 15% (and gains 0.47 e)", "closest_of_those_metals": "In–In at 2.87 Å, against 3.60 in the perfect film"}, "metals_about_the_emptied_site": "In4"}, "end_over_the_start_eV": {"r²SCAN": -0.84, "HSE06": -0.93, "DD-PBE0": -0.95, "HISS": -1.0, "HSE06, relaxed": -0.93}, "barrier_eV": {"r²SCAN": 1.62, "HSE06": 1.86, "DD-PBE0": 2.0, "HISS": 2.46, "HSE06, relaxed": 1.86}, "barrier's_range_across_methods": {"eV": 0.84, "percent_of_their_mean": 43}, "zero-point_change_eV": -0.12, "rates": {"100 °C": {"prefactor_THz": 2700.0, "log10_of_the_rate_per_second": {"DD-PBE0": -11.6}}, "250 °C": {"prefactor_THz": 1600.0, "log10_of_the_rate_per_second": {"DD-PBE0": -4.0}}, "400 °C": {"prefactor_THz": 1300.0, "log10_of_the_rate_per_second": {"DD-PBE0": 0.2}}}, "notes": ["At the saddle, in r²SCAN, HSE06, HISS and relaxed HSE06, the highest filled level lies over the conduction edge or within 0.3 eV of it, so in a larger cell the band may take its electrons.", "Its prefactor is unusually large, as the modes are much softer at the saddle. The harmonic rate may be too high, or another of its saddles may limit it."]}], "notes": ["The search went on past any minimum in which its electrons stayed on the same two metals, or in the same lone pair of a Sn, Sb or Ge, and counted that as its own site."]}], "note_on_the_runs": "A run of rough relaxations has up to four, with the time of all and the steps of the longest.", "run_times": ["rough r²SCAN relaxations of a search, in our DFT code, 7 runs (153 atoms): 154 to 1,704 s each on 4 vCPUs (AMD EPYC, AMD EPYC 9755, Intel Xeon).", "rough r²SCAN bands, with their saddles and descents, in our DFT code, 41 runs (153 atoms): 183 to 4,816 s each on 4 vCPUs (AMD EPYC, AMD EPYC 9755, Intel Xeon).", "r²SCAN saddle search and single point, in our DFT code, 5 runs (153 atoms): 155 to 380 s each on 8 vCPUs (AMD EPYC).", "single points in HSE06, DD-PBE0, HISS, with the search for lower states, in our DFT code, 8 runs (153 atoms): 36 to 92 s each on one H100.", "HSE06 saddle search and single point, in our DFT code, 4 runs (153 atoms): 26 to 29 s each on one H100.", "r²SCAN relaxation and single point, in our DFT code, 4 runs (153 atoms): 155 to 245 s each on 8 vCPUs (AMD EPYC, AMD EPYC 9755).", "HSE06 relaxation and single point, in our DFT code, 4 runs (153 atoms): 19 to 21 s each on one H100.", "the whole cell's rough r²SCAN force constants, by finite differences, in our DFT code, 7 runs (153 atoms): 137 to 193 s each on one H100.", "single points in r²SCAN, HSE06, DD-PBE0, HISS, with the search for lower states, in our DFT code, 3 runs (153 atoms): 37 to 39 s each on one H100."]}